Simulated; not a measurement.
{"series": "Adsorption of compounds of Co on bare monoclinic ZrO₂(-111)", "what_changes": "the ligands", "about": "These values are gathered from the members' own records, and the series may have further members that aren't given here. A pair of members is compared in the methods that have both. The methods disagree on it if two put it in opposite orders, each by more than any stated margin, and it's otherwise too close to tell if one is within that margin. Signs are counted likewise. A percentage is null where the mean size is within the margin. Agreement between methods doesn't show that they're right.", "quantities": [{"quantity": "adsorption energy, in eV", "methods_and_checks": ["Plane-wave PAW DFT, with one adsorbate in a periodic slab's cell. A learned potential proposed the poses, r²SCAN+rVV10 relaxed the best, and the other functionals took its lowest structure, which they relaxed again on metals and left as it was elsewhere, so another form may be lower in them. Each value is for the lowest structure found in which the adsorbate stays whole, counted from the clean slab and the free adsorbate, and is negative for binding. A member that reacted in every start, or in effect in its lowest structure, is missing. Reactions weren't searched for and no barrier was calculated, so a member with no remark on a lower product may be only metastable too. Members can also differ in their cell, as each one's coverage shows, and unlike surfaces in their slab's thickness and in how fully they're ended."], "members": [{"member": "Co(CO)3(NO)", "note": "0.8 per nm²; O bonded to the surface's Zr at 2.18 Å; its class is unchecked against measurements", "r²SCAN+rVV10": -1.39, "rev-vdW-DF2": -0.99, "RPBE-D3": -0.57, "HSE06-D3": -1.56, "ωB97M-V": -1.43}, {"member": "CoCp(CO)2", "note": "0.8 per nm²; O bonded to the surface's Zr at 2.15 Å; its class is unchecked against measurements", "r²SCAN+rVV10": -1.53, "rev-vdW-DF2": -1.13, "RPBE-D3": -0.65, "HSE06-D3": -1.54, "ωB97M-V": -1.44}, {"member": "CoCp2", "note": "0.8 per nm²; C partly bonded to the surface's Zr at 2.98 Å; its class is unchecked against measurements", "r²SCAN+rVV10": -1.08, "rev-vdW-DF2": -0.9, "RPBE-D3": -0.88, "HSE06-D3": -1.16, "ωB97M-V": -1.12}], "agreement": {"margin": 0.05, "all methods": {"on_each_member's_sign": {"agree": 3, "disagree": 0}, "on_each_pair's_order": {"agree": 0, "disagree": 2, "too_close_to_tell": 1}}, "rev-vdW-DF2 against r²SCAN+rVV10": {"on_each_member's_sign": {"agree": 3, "disagree": 0}, "on_each_pair's_order": {"agree": 3, "disagree": 0}, "mean_difference": 0.327, "mean_absolute_difference_as_percent_of_the_mean_size": 24.5, "mean_absolute_difference_in_changes_between_members_as_percent_of_their_mean_size": 48.9}, "RPBE-D3 against r²SCAN+rVV10": {"on_each_member's_sign": {"agree": 3, "disagree": 0}, "on_each_pair's_order": {"agree": 1, "disagree": 2}, "mean_difference": 0.633, "mean_absolute_difference_as_percent_of_the_mean_size": 47.5, "mean_absolute_difference_in_changes_between_members_as_percent_of_their_mean_size": 151.1}, "HSE06-D3 against r²SCAN+rVV10": {"on_each_member's_sign": {"agree": 3, "disagree": 0}, "on_each_pair's_order": {"agree": 2, "disagree": 0, "too_close_to_tell": 1}, "mean_difference": -0.0867, "mean_absolute_difference_as_percent_of_the_mean_size": 6.5, "mean_absolute_difference_in_changes_between_members_as_percent_of_their_mean_size": 35.6}, "ωB97M-V against r²SCAN+rVV10": {"on_each_member's_sign": {"agree": 3, "disagree": 0}, "on_each_pair's_order": {"agree": 2, "disagree": 0, "too_close_to_tell": 1}, "mean_difference": 0.00333, "mean_absolute_difference_as_percent_of_the_mean_size": 4.3, "mean_absolute_difference_in_changes_between_members_as_percent_of_their_mean_size": 28.9}}}]}